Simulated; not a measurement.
{"material": "Cmc2₁ ZrGeTe₄(010) on P6₃22 SrTa₄O₁₁(11-20)", "family": "junctions of semiconductors and insulators", "design": {"substrate": "SrTa4O11", "film": "ZrGeTe4", "fit": 1}, "method": "One abrupt interface between two stoichiometric slabs in vacuum, at 0 K, with the film strained to the substrate. Indices are on the axes of each space group's standard setting. Each crystal was relaxed beforehand in r²SCAN+rVV10 in VASP. The learned potential PET-MAD ranked its faces and endings, and with D3 chose the arrangement, and but for magnetic metals and some other magnets set the film's thinning and inner displacements and each slab's far face, which DFT holds as they are. r²SCAN+rVV10 in our DFT code (PAW, 480 eV, dipole correction) relaxed up to 6 Å on each side of the interface, and the same atoms of each slab alone, for up to three pairs of endings. The values are those of the pair with the highest work of separation less the cost of its two cuts, which is the potential's less what the bare slabs gain in DFT. That pair's bare substrate is then looked up in a table, made once beforehand, of the slabs that this library's calculations relaxed for the same cut of that face. The lowest in the same cell and on the same k-mesh is taken, unless one on another mesh, or in a smaller cell that tiles this one, is clearly lower. Any with more paired anions is passed over. The table's slab is run as it stands, in this cell and on this k-mesh, and here it's 0.21 J/m² lower than the search's own. So the work of separation, the substrate's bare levels and the dipole are that slab's. The bare film is the search's own, and may not be its lowest. The film is then joined to that slab again, as it is wherever under 0.5 J/m² of work is left. On that build the new cell ends 0.18 J/m² below the first, so it's reported, and its positions from the learned potential are that placing's. The single points of both bare slabs are then that build's too, as are the bulk runs that line the slabs up. HSE06's edges are from an earlier build, and keep the places that they have there against the middle of r²SCAN+rVV10's gap. Band edges are those of the unstrained bulk crystals in HSE06, plus any spin–orbit shift, lined up by the atoms' potentials in each slab's middle, and followed to the interface along any field there. The spin–orbit shifts of ZrGeTe₄ are HSE06's own, on that build. They're how far the whole zone's edges move, against the mean potential, when the coupling is turned on. The spin–orbit shifts of SrTa₄O₁₁ are from r²SCAN in VASP.", "check_against_measurements": {"summary": "The valence offsets were compared with published measurements on 103 pairs, whatever face was measured, and the conduction offsets on 40, many of them derived from measured gaps. They were 0.91 and 0.93 eV off (root mean square). Half of the valence offsets were within 0.38 eV, but 19 missed by over 1 eV, and the worst by 3.9 eV. Sorted afterwards, those with a face that is said to be made neutral by a partly filled plane, or with a warning of a field, did no better than predicting no change, and those with a gap of over 6 eV were about 1.2 eV off. The work and the dipole are unchecked. About a fifth of the library was added after this comparison: most of its magnets, ordered alloys and semimetals, every crystal of over 24 atoms, and those with Pr, Nd or a noble gas.", "properties": {"valence offset": {"bar": "missed, with a mean error in a change of 0.92 eV, against a bar of 0.35 and 1.76 for predicting no change", "least_change_taken_as_resolved": "0.95 eV"}, "conduction offset": {"bar": "missed, with a mean error in a change of 0.70 eV, against a bar of 0.35 and 1.42 for predicting no change", "least_change_taken_as_resolved": "0.95 eV"}}}, "known_limit": "Our DFT code often warns that a k-mesh, which is shifted off Γ, lacks the crystal's symmetry. For 107 bulk crystals with that warning, the HSE06 gaps were within 0.1 eV of VASP's. Its effect on the slabs is untested.", "warnings": ["Only those faces of SrTa₄O₁₁ that have small cells were tried, so it may have one of lower energy.", "Nothing tests how far the two crystals would react in time, or whether this interface could be grown. Other faces, endings or oxygen contents can give very different values."], "caution": "Some of these results are doubtful; see the notes after them.", "substrate": {"formula": "SrTa4O11", "space_group": "P6_322", "lattice_lengths_A": [6.243, 6.243, 12.349], "face": "(11-20)", "cells_in_the_ending": 1, "outer_planes_before_relaxing": "TaO₄, Sr₂Ta₂O₄ at 0.9 Å, TaO₄ at 1.6 Å, Ta₂O₂ at 1.9 Å (the cut goes through a plane of Ta₃O₆, and leaves it partly filled, with TaO₄)", "on_the_relaxed_bare_face": "each element's outermost atom lies at a depth of 0.0 Å for O, 1.2 Å for Ta and 1.5 Å for Sr", "hse06_gap_eV": 4.9, "r2scan_rvv10_gap_without_spin_orbit_coupling_eV": 4.1, "spin_orbit_coupling_included": true, "bare_ionisation_energy_eV": 7.54, "bare_electron_affinity_eV": 2.64}, "film": {"formula": "ZrGeTe4", "space_group": "Cmc2_1", "lattice_lengths_A": [3.995, 16.255, 11.091], "face": "(010)", "cells_in_the_ending": 1, "outer_planes_before_relaxing": "Te, Te at 1.3 Å, Te at 1.7 Å, Zr at 2.2 Å", "on_the_relaxed_bare_face": "each element's outermost atom lies at a depth of 0.0 Å for Te, 2.1 Å for Zr and 3.3 Å for Ge", "note": "The lattice lengths are the unstrained crystal's, and the bare levels the strained film's.", "hse06_gap_eV": 0.61, "r2scan_rvv10_gap_without_spin_orbit_coupling_eV": 0.46, "spin_orbit_coupling_included": true, "bare_ionisation_energy_eV": 4.77, "bare_electron_affinity_eV": 4.16}, "fit": "3 cells of ZrGeTe₄(010) on 1 of SrTa₄O₁₁(11-20), in 133.5 Å² and 300 atoms; the film is strained by +3.0% and −2.5% in the plane and +0.1% along its normal", "values": {"valence_offset_eV": 3.2, "conduction_offset_eV": -1.09, "work_of_separation_J_per_m2": 0.36, "shortest_distance_across_A": 2.31, "interface_dipole_eV": 0.43, "alignment": "straddling (type I), with the lower conduction edge in ZrGeTe₄ and the higher valence edge in ZrGeTe₄"}, "standard_errors": {}, "definitions": {"valence_offset_eV": "The film's valence edge less the substrate's.", "conduction_offset_eV": "The film's conduction edge less the substrate's.", "work_of_separation_J_per_m2": "The energy to part the interface into two relaxed slabs, with the film still strained.", "shortest_distance_across_A": "The shortest distance between an atom of the substrate and one of the film.", "interface_dipole_eV": "How far joining raises the film's levels against the substrate's, from where a common vacuum level puts them."}, "search": ["the learned potential PET-MAD, with D3's dispersion, relaxed 48 placings of 3 pairs of endings, and has a work of separation of 0.42 J/m² for the first joined cell, against its own bare slabs", "SrTa₄O₁₁ ends, before relaxing and in one cell of its face, in TaO₄, Sr₂Ta₂O₄ at 0.9 Å, TaO₄ at 1.6 Å, Ta₂O₂ at 1.9 Å (the cut goes through a plane of Ta₃O₆, and leaves it partly filled, with TaO₄)", "ZrGeTe₄ ends, before relaxing and in one cell of its face, in Te, Te at 1.3 Å, Te at 1.7 Å, Zr at 2.2 Å"], "other_endings": ["with SrTa₄O₁₁ ending in O₃, Ta₃O₂ at 0.5 Å, O₄ at 0.9 Å, Sr₂Ta₂O₄ at 1.5 Å (the cut goes through a plane of O₆, and leaves it partly filled, with O₃), the search's own cells rank 0.07 J/m² behind in the same DFT, and that pair was taken no further", "with SrTa₄O₁₁ ending in Ta₂O₂, O₆ at 0.6 Å, Ta₃O₂ at 1.2 Å, O₄ at 1.5 Å (the cut goes through a plane of Ta₃O₄, and leaves it partly filled, with Ta₂O₂), the search's own cells rank 0.15 J/m² behind in the same DFT, and that pair was taken no further"], "bonding": "shortest distance across 2.31 Å (Te–O, the film's atom first); contacts within 1.17 times their covalent radii and 0.7 Å of both atoms' shortest: Te–O 0.7 per nm² at 2.31 Å, Te–Sr 1.5 per nm² at 3.68–3.72 Å", "structure": {"cell_A": [[10.814, 0.0, 0.0], [0.0, 12.349, 0.0], [0.0, 0.0, 57.6]], "symbols": "O O Ta Ta O O O O O O Ta Ta O O Ta O O O O Sr Sr Ta Ta O O O O O O O O Ta O O Ta Ta O O O O O O Ta Ta O O Ta O O O O Sr Sr Ta Ta O O O O O O O O Ta O O Ta Ta O O O O O O Ta Ta O O Ta O O O O Sr Sr Ta Ta O O O O O O O O Ta O O Ta Ta O O O O O O Ta Ta O O Ta O O O O Sr Sr Ta Ta O O O O O O O O Ta O O Ta Ta O O O O O O Ta Ta O O Ta O O O O Sr Sr Ta Ta O O O O O O O O Ta O O Ta Ta O O O O O O Ta Ta O O Ta O O O O Sr Sr Ta Ta O O O O O O O O Ta Te Te Te Zr Te Ge Ge Te Zr Te Te Te Te Te Te Zr Te Ge Ge Te Zr Te Te Te Te Te Te Zr Te Ge Ge Te Zr Te Te Te Te Te Te Zr Te Ge Ge Te Zr Te Te Te Te Te Te Zr Te Ge Ge Te Zr Te Te Te Te Te Te Zr Te Ge Ge Te Zr Te Te Te Te Te Te Zr Te Ge Ge Te Zr Te Te Te Te Te Te Zr Te Ge Ge Te Zr Te Te Te Te Te Te Zr Te Ge Ge Te Zr Te Te Te", "substrate_atoms": 192, "positions_from_the_learned_potential_A": [[8.73, 7.57, 6.71], [2.03, 4.92, 6.57], [8.78, 6.13, 7.73], [1.93, 6.27, 7.72], [10.76, 6.16, 8.05], [1.9, 8.2, 7.58], [8.76, 4.19, 7.55], [2.82, 1.15, 7.24], [7.8, 11.06, 7.39], [5.34, 0.02, 7.8], [7.13, 0.04, 8.38], [3.54, 12.29, 8.37], [7.7, 1.8, 8.19], [2.98, 10.53, 8.22], [10.78, 0.02, 9.06], [6.93, 6.25, 8.47], [3.68, 6.19, 8.59], [10.37, 1.72, 8.37], [0.31, 10.62, 8.46], [1.66, 3.03, 8.2], [8.95, 9.31, 8.68], [1.79, 9.23, 9.22], [8.83, 3.13, 9.18], [1.79, 0.53, 9.45], [8.98, 6.78, 9.58], [1.67, 5.4, 9.49], [8.95, 11.9, 9.46], [0.35, 8.09, 9.88], [10.28, 4.21, 9.86], [4.03, 0.09, 10.29], [6.68, 12.23, 10.27], [10.75, 6.11, 10.3], [2.99, 8.12, 10.24], [7.61, 4.27, 10.16], [3.31, 6.11, 10.48], [7.1, 6.24, 10.35], [5.27, 6.2, 10.73], [7.27, 8.12, 10.87], [3.47, 4.24, 10.93], [8.72, 1.86, 10.79], [1.96, 10.52, 10.81], [10.79, 0.05, 11.03], [2.02, 0.03, 11.44], [8.76, 12.35, 11.45], [2.34, 1.9, 11.59], [8.45, 10.45, 11.54], [5.38, 12.35, 11.75], [1.4, 6.25, 11.69], [9.63, 6.03, 11.85], [5.09, 1.91, 11.96], [5.72, 10.44, 11.99], [7.24, 3.15, 12.46], [3.55, 9.22, 12.45], [7.21, 9.23, 12.48], [3.59, 3.1, 12.49], [7.2, 0.49, 12.55], [3.62, 6.61, 12.5], [7.19, 5.78, 12.44], [3.59, 11.85, 12.56], [5.74, 8.08, 13.14], [5.07, 4.27, 13.14], [9.48, 0.0, 13.29], [1.33, 0.0, 13.29], [5.41, 6.17, 13.41], [8.48, 8.08, 13.48], [2.34, 4.27, 13.48], [8.88, 6.17, 13.64], [1.94, 6.17, 13.64], [0.0, 6.17, 14.06], [2.0, 8.08, 14.07], [8.81, 4.27, 14.07], [3.41, 1.91, 14.1], [7.41, 10.44, 14.1], [5.41, 0.0, 14.11], [7.34, 0.0, 14.53], [3.47, 0.0, 14.53], [7.74, 1.91, 14.68], [3.07, 10.44, 14.68], [0.0, 0.0, 14.76], [6.74, 6.17, 14.87], [4.07, 6.17, 14.87], [10.48, 1.91, 15.03], [0.34, 10.44, 15.03], [1.8, 3.09, 15.64], [9.01, 9.26, 15.64], [1.8, 9.26, 15.64], [9.01, 3.09, 15.64], [1.8, 0.43, 15.64], [9.01, 6.6, 15.64], [1.8, 5.75, 15.64], [9.01, 11.92, 15.64], [0.34, 8.08, 16.26], [10.48, 4.27, 16.26], [4.07, 0.0, 16.41], [6.74, 0.0, 16.41], [0.0, 6.17, 16.53], [3.07, 8.08, 16.6], [7.74, 4.27, 16.6], [3.47, 6.17, 16.76], [7.34, 6.17, 16.76], [5.41, 6.17, 17.18], [7.41, 8.08, 17.19], [3.41, 4.27, 17.19], [8.81, 1.91, 17.22], [2.0, 10.44, 17.22], [0.0, 0.0, 17.23], [1.94, 0.0, 17.65], [8.88, 0.0, 17.65], [2.34, 1.91, 17.81], [8.48, 10.44, 17.81], [5.41, 0.0, 17.88], [1.33, 6.17, 18.0], [9.48, 6.17, 18.0], [5.07, 1.91, 18.15], [5.74, 10.44, 18.15], [7.21, 3.09, 18.77], [3.6, 9.26, 18.77], [7.21, 9.26, 18.77], [3.6, 3.09, 18.77], [7.21, 0.43, 18.77], [3.6, 6.6, 18.77], [7.21, 5.75, 18.77], [3.6, 11.92, 18.77], [5.74, 8.08, 19.38], [5.07, 4.27, 19.38], [9.48, 0.0, 19.54], [1.33, 0.0, 19.54], [5.41, 6.17, 19.65], [8.48, 8.08, 19.73], [2.34, 4.27, 19.73], [8.88, 6.17, 19.88], [1.94, 6.17, 19.88], [0.02, 6.17, 20.21], [2.03, 8.1, 20.31], [8.85, 4.23, 20.35], [3.35, 1.93, 20.36], [7.44, 10.45, 20.35], [5.37, 0.04, 20.28], [7.32, 12.34, 20.85], [3.44, 0.03, 20.73], [7.78, 1.87, 20.99], [3.09, 10.48, 20.93], [10.73, 12.33, 20.96], [6.85, 6.14, 21.12], [4.14, 6.2, 21.18], [10.55, 1.92, 21.29], [0.35, 10.45, 21.22], [1.84, 3.16, 21.95], [9.09, 9.29, 21.82], [1.8, 9.28, 21.85], [9.11, 3.07, 21.9], [1.7, 0.38, 21.95], [9.08, 6.66, 21.83], [1.86, 5.74, 21.86], [9.09, 11.93, 22.02], [0.37, 8.13, 22.5], [10.5, 4.29, 22.59], [3.99, 0.15, 22.65], [6.49, 12.19, 22.54], [0.07, 6.23, 22.99], [3.17, 8.21, 22.83], [7.74, 4.18, 22.88], [3.37, 6.29, 23.06], [7.61, 6.06, 23.01], [5.52, 6.18, 23.45], [7.38, 8.23, 23.36], [3.37, 4.42, 23.67], [8.91, 1.88, 23.53], [1.98, 10.44, 23.46], [0.25, 12.32, 24.31], [2.1, 0.03, 23.84], [9.09, 0.25, 24.56], [2.38, 1.93, 24.13], [8.57, 10.46, 24.83], [5.37, 0.03, 24.11], [1.53, 6.35, 24.13], [9.41, 6.35, 24.11], [5.09, 1.87, 24.71], [5.62, 10.34, 24.46], [7.36, 3.01, 25.14], [3.39, 9.31, 25.0], [7.11, 9.29, 24.82], [3.63, 3.14, 25.1], [7.06, 0.29, 24.93], [3.86, 6.93, 25.04], [7.32, 5.62, 24.99], [3.59, 11.9, 25.05], [6.35, 8.0, 26.02], [5.12, 4.43, 25.86], [9.23, 1.09, 26.08], [2.76, 3.16, 26.6], [5.58, 6.19, 25.4], [5.92, 9.21, 51.03], [3.49, 9.22, 49.78], [8.56, 11.28, 49.44], [5.54, 11.27, 48.93], [0.96, 11.27, 47.76], [8.91, 9.22, 47.71], [3.5, 11.28, 46.97], [6.37, 9.21, 46.92], [0.15, 9.21, 45.75], [3.13, 9.22, 45.27], [8.91, 11.29, 44.94], [0.48, 11.26, 43.59], [5.89, 11.27, 42.98], [3.5, 11.27, 41.63], [8.53, 1.0, 41.31], [5.55, 9.21, 40.82], [0.95, 0.98, 39.63], [8.9, 11.3, 39.58], [3.5, 1.0, 38.86], [6.36, 11.28, 38.8], [0.15, 11.27, 37.61], [3.13, 11.28, 37.13], [8.91, 9.23, 36.8], [0.48, 9.2, 35.45], [5.89, 9.21, 34.84], [3.5, 9.22, 33.49], [8.53, 11.29, 33.17], [5.54, 11.27, 32.69], [0.97, 11.28, 31.49], [8.91, 9.23, 31.46], [3.52, 11.28, 30.69], [6.36, 9.22, 30.69], [0.12, 9.22, 29.5], [3.14, 9.22, 28.97], [8.89, 11.28, 28.66], [0.48, 11.28, 27.37], [5.92, 5.1, 51.03], [3.49, 5.1, 49.78], [8.56, 7.16, 49.44], [5.54, 7.16, 48.93], [0.96, 7.15, 47.76], [8.91, 5.11, 47.71], [3.5, 7.16, 46.97], [6.37, 5.1, 46.92], [0.15, 5.09, 45.75], [3.13, 5.11, 45.27], [8.91, 7.17, 44.94], [0.48, 7.14, 43.59], [5.89, 7.15, 42.98], [3.5, 7.16, 41.63], [8.53, 9.23, 41.31], [5.55, 5.09, 40.82], [0.95, 9.22, 39.63], [8.9, 7.18, 39.58], [3.5, 9.23, 38.86], [6.36, 7.16, 38.8], [0.15, 7.15, 37.61], [3.13, 7.16, 37.13], [8.91, 5.11, 36.8], [0.48, 5.08, 35.45], [5.89, 5.09, 34.84], [3.5, 5.1, 33.49], [8.53, 7.17, 33.17], [5.54, 7.16, 32.69], [0.97, 7.16, 31.49], [8.91, 5.11, 31.46], [3.52, 7.16, 30.69], [6.36, 5.1, 30.69], [0.12, 5.1, 29.5], [3.14, 5.1, 28.97], [8.89, 7.17, 28.66], [0.48, 7.16, 27.37], [5.92, 0.98, 51.03], [3.49, 0.99, 49.78], [8.56, 3.05, 49.44], [5.54, 3.04, 48.93], [0.96, 3.04, 47.76], [8.91, 0.99, 47.71], [3.5, 3.05, 46.97], [6.37, 0.98, 46.92], [0.15, 0.98, 45.75], [3.13, 0.99, 45.27], [8.91, 3.05, 44.94], [0.48, 3.02, 43.59], [5.89, 3.03, 42.98], [3.5, 3.04, 41.63], [8.53, 5.11, 41.31], [5.55, 0.98, 40.82], [0.95, 5.1, 39.63], [8.9, 3.07, 39.58], [3.5, 5.11, 38.86], [6.36, 3.05, 38.8], [0.15, 3.04, 37.61], [3.13, 3.05, 37.13], [8.91, 1.0, 36.8], [0.48, 0.97, 35.45], [5.89, 0.98, 34.84], [3.5, 0.98, 33.49], [8.53, 3.05, 33.17], [5.54, 3.04, 32.69], [0.97, 3.05, 31.49], [8.91, 0.99, 31.46], [3.52, 3.04, 30.69], [6.36, 0.98, 30.69], [0.12, 0.99, 29.5], [3.14, 0.99, 28.97], [8.89, 3.05, 28.66], [0.48, 3.04, 27.37]], "relaxed_positions_A": [[8.73, 7.57, 6.71], [2.03, 4.92, 6.57], [8.78, 6.13, 7.73], [1.93, 6.27, 7.72], [10.76, 6.16, 8.05], [1.9, 8.2, 7.58], [8.76, 4.19, 7.55], [2.82, 1.15, 7.24], [7.8, 11.06, 7.39], [5.34, 0.02, 7.8], [7.13, 0.04, 8.38], [3.54, 12.29, 8.37], [7.7, 1.8, 8.19], [2.98, 10.53, 8.22], [10.78, 0.02, 9.06], [6.93, 6.25, 8.47], [3.68, 6.19, 8.59], [10.37, 1.72, 8.37], [0.31, 10.62, 8.46], [1.66, 3.03, 8.2], [8.95, 9.31, 8.68], [1.79, 9.23, 9.22], [8.83, 3.13, 9.18], [1.79, 0.53, 9.45], [8.98, 6.78, 9.58], [1.67, 5.4, 9.49], [8.95, 11.9, 9.46], [0.35, 8.09, 9.88], [10.28, 4.21, 9.86], [4.03, 0.09, 10.29], [6.68, 12.23, 10.27], [10.75, 6.11, 10.3], [2.99, 8.12, 10.24], [7.61, 4.27, 10.16], [3.31, 6.11, 10.48], [7.1, 6.24, 10.35], [5.27, 6.2, 10.73], [7.27, 8.12, 10.87], [3.47, 4.24, 10.93], [8.72, 1.86, 10.79], [1.96, 10.52, 10.81], [10.79, 0.05, 11.03], [2.02, 0.03, 11.44], [8.76, 12.35, 11.45], [2.34, 1.9, 11.59], [8.45, 10.45, 11.54], [5.38, 12.35, 11.75], [1.4, 6.25, 11.69], [9.63, 6.03, 11.85], [5.09, 1.91, 11.96], [5.72, 10.44, 11.99], [7.24, 3.15, 12.46], [3.55, 9.22, 12.45], [7.21, 9.23, 12.48], [3.59, 3.1, 12.49], [7.2, 0.49, 12.55], [3.62, 6.61, 12.5], [7.19, 5.78, 12.44], [3.59, 11.85, 12.56], [5.74, 8.08, 13.14], [5.07, 4.27, 13.14], [9.48, 0.0, 13.29], [1.33, 0.0, 13.29], [5.41, 6.17, 13.41], [8.48, 8.08, 13.48], [2.34, 4.27, 13.48], [8.88, 6.17, 13.64], [1.94, 6.17, 13.64], [0.0, 6.17, 14.06], [2.0, 8.08, 14.07], [8.81, 4.27, 14.07], [3.41, 1.91, 14.1], [7.41, 10.44, 14.1], [5.41, 0.0, 14.11], [7.34, 0.0, 14.53], [3.47, 0.0, 14.53], [7.74, 1.91, 14.68], [3.07, 10.44, 14.68], [0.0, 0.0, 14.76], [6.74, 6.17, 14.87], [4.07, 6.17, 14.87], [10.48, 1.91, 15.03], [0.34, 10.44, 15.03], [1.8, 3.09, 15.64], [9.01, 9.26, 15.64], [1.8, 9.26, 15.64], [9.01, 3.09, 15.64], [1.8, 0.43, 15.64], [9.01, 6.6, 15.64], [1.8, 5.75, 15.64], [9.01, 11.92, 15.64], [0.34, 8.08, 16.26], [10.48, 4.27, 16.26], [4.07, 0.0, 16.41], [6.74, 0.0, 16.41], [0.0, 6.17, 16.53], [3.07, 8.08, 16.6], [7.74, 4.27, 16.6], [3.47, 6.17, 16.76], [7.34, 6.17, 16.76], [5.41, 6.17, 17.18], [7.41, 8.08, 17.19], [3.41, 4.27, 17.19], [8.81, 1.91, 17.22], [2.0, 10.44, 17.22], [0.0, 0.0, 17.23], [1.94, 0.0, 17.65], [8.88, 0.0, 17.65], [2.34, 1.91, 17.81], [8.48, 10.44, 17.81], [5.41, 0.0, 17.88], [1.33, 6.17, 18.0], [9.48, 6.17, 18.0], [5.07, 1.91, 18.15], [5.74, 10.44, 18.15], [7.21, 3.09, 18.77], [3.6, 9.26, 18.77], [7.21, 9.26, 18.77], [3.6, 3.09, 18.77], [7.21, 0.43, 18.77], [3.6, 6.6, 18.77], [7.21, 5.75, 18.77], [3.6, 11.92, 18.77], [5.74, 8.08, 19.38], [5.07, 4.27, 19.38], [9.48, 0.0, 19.54], [1.33, 0.0, 19.54], [5.41, 6.17, 19.65], [8.48, 8.08, 19.73], [2.34, 4.27, 19.73], [8.88, 6.17, 19.88], [1.94, 6.17, 19.88], [0.02, 6.17, 20.22], [2.03, 8.1, 20.32], [8.84, 4.24, 20.35], [3.35, 1.93, 20.36], [7.45, 10.45, 20.35], [5.37, 0.03, 20.28], [7.31, 12.33, 20.84], [3.43, 0.02, 20.72], [7.76, 1.87, 20.97], [3.08, 10.47, 20.94], [10.72, 12.34, 20.97], [6.83, 6.14, 21.13], [4.14, 6.22, 21.18], [10.53, 1.91, 21.31], [0.35, 10.46, 21.26], [1.82, 3.15, 21.93], [9.08, 9.28, 21.85], [1.8, 9.27, 21.87], [9.08, 3.07, 21.9], [1.72, 0.39, 21.92], [9.07, 6.66, 21.83], [1.86, 5.73, 21.85], [9.07, 11.93, 22.02], [0.38, 8.12, 22.53], [10.48, 4.28, 22.58], [3.97, 0.14, 22.65], [6.49, 12.16, 22.54], [0.06, 6.21, 22.98], [3.16, 8.2, 22.87], [7.73, 4.19, 22.89], [3.38, 6.31, 23.07], [7.59, 6.06, 23.03], [5.5, 6.19, 23.48], [7.35, 8.21, 23.37], [3.42, 4.36, 23.6], [8.84, 1.89, 23.51], [2.0, 10.43, 23.49], [0.21, 12.34, 24.11], [2.11, 0.01, 23.81], [9.05, 0.19, 24.42], [2.38, 1.93, 24.14], [8.56, 10.45, 24.71], [5.36, 0.0, 24.11], [1.53, 6.27, 24.13], [9.4, 6.33, 24.11], [5.09, 1.88, 24.65], [5.59, 10.31, 24.46], [7.41, 3.0, 25.25], [3.34, 9.29, 25.16], [7.09, 9.28, 24.82], [3.66, 3.13, 25.02], [7.03, 0.28, 24.94], [3.83, 6.87, 25.06], [7.3, 5.63, 25.01], [3.58, 11.92, 25.06], [6.3, 8.0, 26.01], [5.12, 4.37, 25.83], [9.28, 0.95, 25.97], [2.71, 3.22, 26.54], [5.55, 6.17, 25.44], [5.95, 9.24, 50.93], [3.52, 9.24, 49.67], [8.59, 11.3, 49.33], [5.57, 11.3, 48.83], [0.99, 11.29, 47.65], [8.94, 9.25, 47.6], [3.53, 11.3, 46.87], [6.4, 9.24, 46.81], [0.18, 9.23, 45.64], [3.16, 9.25, 45.16], [8.94, 11.31, 44.83], [0.51, 11.28, 43.48], [5.92, 11.29, 42.87], [3.53, 11.3, 41.52], [8.56, 1.02, 41.2], [5.58, 9.24, 40.71], [0.98, 1.01, 39.53], [8.94, 11.33, 39.47], [3.53, 1.02, 38.75], [6.39, 11.3, 38.69], [0.18, 11.29, 37.51], [3.16, 11.3, 37.02], [8.94, 9.25, 36.69], [0.51, 9.22, 35.34], [5.92, 9.23, 34.74], [3.53, 9.24, 33.38], [8.56, 11.31, 33.06], [5.57, 11.29, 32.59], [1.0, 11.31, 31.37], [8.95, 9.25, 31.37], [3.54, 11.35, 30.59], [6.4, 9.24, 30.58], [0.16, 9.21, 29.41], [3.19, 9.22, 28.87], [8.95, 11.25, 28.52], [0.61, 11.26, 27.34], [5.95, 5.12, 50.93], [3.52, 5.13, 49.67], [8.59, 7.19, 49.33], [5.57, 7.18, 48.83], [0.99, 7.18, 47.65], [8.94, 5.13, 47.6], [3.53, 7.19, 46.87], [6.4, 5.12, 46.81], [0.18, 5.12, 45.64], [3.16, 5.13, 45.16], [8.94, 7.2, 44.83], [0.51, 7.16, 43.48], [5.92, 7.17, 42.87], [3.53, 7.18, 41.52], [8.56, 9.25, 41.2], [5.58, 5.12, 40.71], [0.98, 9.24, 39.53], [8.94, 7.21, 39.47], [3.53, 9.25, 38.75], [6.39, 7.19, 38.69], [0.18, 7.18, 37.51], [3.16, 7.19, 37.02], [8.94, 5.14, 36.69], [0.51, 5.11, 35.34], [5.92, 5.12, 34.74], [3.53, 5.12, 33.38], [8.56, 7.2, 33.06], [5.58, 7.19, 32.59], [1.0, 7.17, 31.38], [8.95, 5.13, 31.34], [3.55, 7.13, 30.61], [6.39, 5.14, 30.6], [0.15, 5.14, 29.34], [3.2, 5.17, 28.84], [8.91, 7.2, 28.54], [0.48, 7.17, 27.21], [5.95, 1.0, 50.93], [3.52, 1.01, 49.67], [8.59, 3.07, 49.33], [5.57, 3.07, 48.83], [0.99, 3.06, 47.65], [8.94, 1.01, 47.6], [3.53, 3.07, 46.87], [6.4, 1.0, 46.81], [0.18, 1.0, 45.64], [3.16, 1.01, 45.16], [8.94, 3.08, 44.83], [0.51, 3.05, 43.48], [5.92, 3.06, 42.87], [3.53, 3.07, 41.52], [8.56, 5.14, 41.2], [5.58, 1.0, 40.71], [0.98, 5.13, 39.53], [8.94, 3.09, 39.47], [3.53, 5.14, 38.75], [6.39, 3.07, 38.69], [0.18, 3.06, 37.51], [3.16, 3.07, 37.02], [8.94, 1.02, 36.69], [0.51, 0.99, 35.34], [5.92, 1.0, 34.74], [3.53, 1.01, 33.38], [8.56, 3.08, 33.06], [5.57, 3.07, 32.57], [1.01, 3.08, 31.34], [8.95, 1.03, 31.34], [3.56, 3.08, 30.55], [6.39, 0.99, 30.59], [0.15, 1.04, 29.34], [3.19, 1.01, 28.83], [8.86, 3.09, 28.62], [0.51, 3.11, 27.22]], "largest_force_eV_per_A": 0.037}, "notes_on_the_results": {"warnings": ["SrTa₄O₁₁'s bare levels, and so the dipole, are those of its partly filled plane, and may be far from a real surface's. So may the line-up, where the crystals hardly bond.", "The joined cell has rearranged, moving an atom of O in SrTa₄O₁₁ by 2.8 Å, and another search could end elsewhere.", "Alone, the slab of SrTa₄O₁₁ has rearranged, moving an atom of O by 2.9 Å, much as in the joined cell. Its bare levels are that slab's, and the work is measured against it.", "The comparison with measurements had each search's own bare slabs and joined cell, so it doesn't test a work that is found this way.", "The comparison with measurements had no search of the whole zone, and took every spin–orbit shift from r²SCAN, so it doesn't test how the edges of ZrGeTe₄ are found here."]}, "run_times": ["structure search with the learned potential PET-MAD and D3 (300 atoms): 1,852 s on 16 vCPUs (AMD EPYC).", "r²SCAN+rVV10 potentials and edges of a bulk crystal in our DFT code, 2 runs (12 to 32 atoms): 9 to 12 s each on 16 vCPUs (AMD EPYC).", "HSE06 band edges of a bulk crystal in our DFT code (32 atoms): 24 s on 60 vCPUs (AMD EPYC).", "HSE06 band edges of a bulk crystal in our DFT code (12 atoms): 29 s on 16 vCPUs (AMD EPYC).", "r²SCAN+rVV10 relaxation of a slab in our DFT code, 7 runs (108 to 300 atoms): 193 to 3,099 s each on 16 vCPUs (AMD EPYC, Intel Xeon).", "r²SCAN+rVV10 single point of a slab in our DFT code, 7 runs (108 to 300 atoms): 104 to 648 s each on 16 vCPUs (AMD EPYC, Intel Xeon).", "r²SCAN+rVV10 single point of the table's slab in our DFT code (192 atoms): 276 s on 16 vCPUs (Intel Xeon).", "r²SCAN+rVV10 single point of a slab in our DFT code, 2 runs (300 atoms): 343 to 605 s each on 32 vCPUs (AMD EPYC, Intel Xeon).", "r²SCAN+rVV10 single point of a slab in our DFT code (192 atoms): 246 s on 16 vCPUs (Intel Xeon).", "r²SCAN+rVV10 single point of a slab in our DFT code (108 atoms): 520 s on 8 vCPUs (Intel Xeon).", "potentials and band edges of a bulk crystal in our DFT code, in r²SCAN+rVV10, 2 runs (12 to 32 atoms): 15 to 27 s each on 16 vCPUs (Intel Xeon).", "search of a film's placings with the learned potential PET-MAD and D3 (300 atoms): 159 s on 16 vCPUs (Intel Xeon).", "r²SCAN+rVV10 relaxation of a slab in our DFT code (300 atoms): 4,069 s on 32 vCPUs (Intel Xeon).", "HSE06 band edges of SrTa₄O₁₁, at listed points and over the zone, in our DFT code (32 atoms): 130 s on 16 vCPUs (Intel Xeon).", "HSE06 band edges of ZrGeTe₄, at listed points and over the zone, in our DFT code (12 atoms): 24 s on 16 vCPUs (Intel Xeon).", "HSE06 band edges of ZrGeTe₄ over the zone, without and with spin–orbit coupling, each started from r²SCAN, in our DFT code (12 atoms): 231 s on 16 vCPUs (Intel Xeon)."]}